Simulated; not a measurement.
{"series": "Interstitials diffusing along the Σ5 (310)[001] symmetric tilt boundary of NiAl (CsCl type)", "what_changes": "the moving element", "about": "These values are gathered from the members' own records, and the series may have further members that aren't given here. A pair of members is compared in the methods that have both. The methods disagree on it if two put it in opposite orders, each by more than any stated margin, and it's otherwise too close to tell if one is within that margin. Signs are counted likewise. A percentage is null where the mean size is within the margin. Agreement between methods doesn't show that they're right.", "quantities": [{"quantity": "migration barrier in the easiest direction, in eV", "methods_and_checks": ["r²SCAN forms and saddles in the DFT code, from a learned potential's search, with the other methods as single points on those structures, scaled to their own lattices. They're at 0 K, with one defect in a small periodic cell. Each migration barrier counts from the lowest state in its own cell, so a boundary that binds the mover can have a higher one than the crystal and still carry more. A migration barrier leaves out the cost of forming the defect. Antisites weren't sought beside a guest, while one of the host's own defects stands for any small group that was found with that atom less or more. Too few measurements could be compared to pass or fail our migration barriers in conducting compounds. The mean error of r²SCAN was 1.56 eV for 3 loosely measured activation energies of guests in films of TiN (205% of their size, with all of ours too high). Such measurements disagree widely, and a film may have open gaps between its grains."], "members": [{"member": "H as an interstitial", "r²SCAN": 0.29, "PBEsol": 0.24, "RPBE": 0.23}, {"member": "B as an interstitial", "r²SCAN": 0.95, "PBEsol": 0.95, "RPBE": 0.83}, {"member": "C as an interstitial", "r²SCAN": 0.54, "PBEsol": 0.55, "RPBE": 0.42}, {"member": "N as an interstitial", "r²SCAN": 0.5, "PBEsol": 0.37, "RPBE": 0.49}, {"member": "O as an interstitial", "r²SCAN": 1.07, "PBEsol": 0.85, "RPBE": 0.96}, {"member": "F as an interstitial", "r²SCAN": 0.77, "PBEsol": 0.69, "RPBE": 0.67}, {"member": "the Al interstitial", "note": "In the perfect crystal its lowest form is Al on Ni and what that has displaced, which in r²SCAN is 0.22 eV under the lowest listed one with no antisite.", "r²SCAN": 1.2, "PBEsol": 1.14, "RPBE": 1.04}, {"member": "the Ni interstitial", "r²SCAN": 1.31, "PBEsol": 1.16, "RPBE": 1.2}], "agreement": {"margin": 0.05, "all methods": {"on_each_member's_sign": {"agree": 8, "disagree": 0}, "on_each_pair's_order": {"agree": 25, "disagree": 2, "too_close_to_tell": 1}}, "PBEsol against r²SCAN": {"on_each_member's_sign": {"agree": 8, "disagree": 0}, "on_each_pair's_order": {"agree": 25, "disagree": 1, "too_close_to_tell": 2}, "mean_difference": -0.085, "mean_absolute_difference_as_percent_of_the_mean_size": 10.6, "mean_absolute_difference_in_changes_between_members_as_percent_of_their_mean_size": 21.1}, "RPBE against r²SCAN": {"on_each_member's_sign": {"agree": 8, "disagree": 0}, "on_each_pair's_order": {"agree": 27, "disagree": 0, "too_close_to_tell": 1}, "mean_difference": -0.0988, "mean_absolute_difference_as_percent_of_the_mean_size": 11.9, "mean_absolute_difference_in_changes_between_members_as_percent_of_their_mean_size": 11.4}}}, {"quantity": "segregation energy of the lowest state, in eV (negative where it's bound)", "methods_and_checks": ["r²SCAN forms and saddles in the DFT code, from a learned potential's search, with the other methods as single points on those structures, scaled to their own lattices. They're at 0 K, with one defect in a small periodic cell. Each migration barrier counts from the lowest state in its own cell, so a boundary that binds the mover can have a higher one than the crystal and still carry more. A migration barrier leaves out the cost of forming the defect. Antisites weren't sought beside a guest, while one of the host's own defects stands for any small group that was found with that atom less or more. Too few measurements could be compared to pass or fail our migration barriers in conducting compounds. The mean error of r²SCAN was 1.56 eV for 3 loosely measured activation energies of guests in films of TiN (205% of their size, with all of ours too high). Such measurements disagree widely, and a film may have open gaps between its grains."], "members": [{"member": "H as an interstitial", "r²SCAN": -0.8, "PBEsol": -0.75, "RPBE": -0.69}, {"member": "B as an interstitial", "r²SCAN": -3.61, "PBEsol": -3.53, "RPBE": -3.1}, {"member": "C as an interstitial", "r²SCAN": -2.0, "PBEsol": -1.95, "RPBE": -1.57}, {"member": "N as an interstitial", "r²SCAN": -1.37, "PBEsol": -1.27, "RPBE": -1.25}, {"member": "O as an interstitial", "r²SCAN": -2.1, "PBEsol": -1.88, "RPBE": -1.91}, {"member": "F as an interstitial", "r²SCAN": -2.26, "PBEsol": -2.17, "RPBE": -2.04}, {"member": "the Al interstitial", "note": "In the perfect crystal its lowest form is Al on Ni and what that has displaced, which in r²SCAN is 0.22 eV under the lowest listed one with no antisite. For the Al interstitial, in the perfect crystal: its lowest form has an atom on another element's site, and might come apart.", "r²SCAN": -4.53, "PBEsol": -4.41, "RPBE": -4.06}, {"member": "the Ni interstitial", "r²SCAN": -3.7, "PBEsol": -3.55, "RPBE": -3.33}], "agreement": {"margin": 0.05, "all methods": {"on_each_member's_sign": {"agree": 8, "disagree": 0}, "on_each_pair's_order": {"agree": 26, "disagree": 1, "too_close_to_tell": 1}}, "PBEsol against r²SCAN": {"on_each_member's_sign": {"agree": 8, "disagree": 0}, "on_each_pair's_order": {"agree": 26, "disagree": 1, "too_close_to_tell": 1}, "mean_difference": 0.108, "mean_absolute_difference_as_percent_of_the_mean_size": 4.2, "mean_absolute_difference_in_changes_between_members_as_percent_of_their_mean_size": 4.3}, "RPBE against r²SCAN": {"on_each_member's_sign": {"agree": 8, "disagree": 0}, "on_each_pair's_order": {"agree": 28, "disagree": 0}, "mean_difference": 0.303, "mean_absolute_difference_as_percent_of_the_mean_size": 11.9, "mean_absolute_difference_in_changes_between_members_as_percent_of_their_mean_size": 12.7}}}, {"quantity": "migration barrier in the easiest direction less the perfect crystal's, in eV", "methods_and_checks": ["r²SCAN forms and saddles in the DFT code, from a learned potential's search, with the other methods as single points on those structures, scaled to their own lattices. They're at 0 K, with one defect in a small periodic cell. Each migration barrier counts from the lowest state in its own cell, so a boundary that binds the mover can have a higher one than the crystal and still carry more. A migration barrier leaves out the cost of forming the defect. Antisites weren't sought beside a guest, while one of the host's own defects stands for any small group that was found with that atom less or more. Too few measurements could be compared to pass or fail our migration barriers in conducting compounds. The mean error of r²SCAN was 1.56 eV for 3 loosely measured activation energies of guests in films of TiN (205% of their size, with all of ours too high). Such measurements disagree widely, and a film may have open gaps between its grains."], "members": [{"member": "H as an interstitial", "r²SCAN": -0.27, "PBEsol": -0.32, "RPBE": -0.26}, {"member": "B as an interstitial", "r²SCAN": 0.7, "PBEsol": 0.79, "RPBE": 0.65}, {"member": "C as an interstitial", "r²SCAN": 0.11, "PBEsol": 0.13, "RPBE": 0.01}, {"member": "N as an interstitial", "r²SCAN": -0.04, "PBEsol": -0.14, "RPBE": 0.08}, {"member": "O as an interstitial", "r²SCAN": 1.01, "PBEsol": 0.69, "RPBE": 0.87}, {"member": "F as an interstitial", "r²SCAN": 0.43, "PBEsol": 0.46, "RPBE": 0.37}, {"member": "the Al interstitial", "note": "In the perfect crystal its lowest form is Al on Ni and what that has displaced, which in r²SCAN is 0.22 eV under the lowest listed one with no antisite. For the Al interstitial, in the perfect crystal: its lowest form has an atom on another element's site, and might come apart.", "r²SCAN": 0.82, "PBEsol": 0.81, "RPBE": 0.75}, {"member": "the Ni interstitial", "r²SCAN": 1.09, "PBEsol": 0.97, "RPBE": 1.02}], "agreement": {"margin": 0.05, "all methods": {"on_each_member's_sign": {"agree": 6, "disagree": 1, "too_close_to_tell": 1}, "on_each_pair's_order": {"agree": 24, "disagree": 3, "too_close_to_tell": 1}}, "PBEsol against r²SCAN": {"on_each_member's_sign": {"agree": 7, "disagree": 0, "too_close_to_tell": 1}, "on_each_pair's_order": {"agree": 25, "disagree": 2, "too_close_to_tell": 1}, "mean_difference": -0.0575, "mean_absolute_difference_as_percent_of_the_mean_size": 16.6, "mean_absolute_difference_in_changes_between_members_as_percent_of_their_mean_size": 23.4}, "RPBE against r²SCAN": {"on_each_member's_sign": {"agree": 6, "disagree": 0, "too_close_to_tell": 2}, "on_each_pair's_order": {"agree": 27, "disagree": 1}, "mean_difference": -0.045, "mean_absolute_difference_as_percent_of_the_mean_size": 13.9, "mean_absolute_difference_in_changes_between_members_as_percent_of_their_mean_size": 14.2}}}, {"quantity": "activation energy of that mover's dilute flux in the easiest direction less the perfect crystal's, in eV (with the segregation energy counted)", "methods_and_checks": ["r²SCAN forms and saddles in the DFT code, from a learned potential's search, with the other methods as single points on those structures, scaled to their own lattices. They're at 0 K, with one defect in a small periodic cell. Each migration barrier counts from the lowest state in its own cell, so a boundary that binds the mover can have a higher one than the crystal and still carry more. A migration barrier leaves out the cost of forming the defect. Antisites weren't sought beside a guest, while one of the host's own defects stands for any small group that was found with that atom less or more. Too few measurements could be compared to pass or fail our migration barriers in conducting compounds. The mean error of r²SCAN was 1.56 eV for 3 loosely measured activation energies of guests in films of TiN (205% of their size, with all of ours too high). Such measurements disagree widely, and a film may have open gaps between its grains."], "members": [{"member": "H as an interstitial", "r²SCAN": -1.07, "PBEsol": -1.07, "RPBE": -0.96}, {"member": "B as an interstitial", "r²SCAN": -2.91, "PBEsol": -2.74, "RPBE": -2.45}, {"member": "C as an interstitial", "r²SCAN": -1.89, "PBEsol": -1.82, "RPBE": -1.56}, {"member": "N as an interstitial", "r²SCAN": -1.41, "PBEsol": -1.41, "RPBE": -1.17}, {"member": "O as an interstitial", "r²SCAN": -1.09, "PBEsol": -1.19, "RPBE": -1.04}, {"member": "F as an interstitial", "r²SCAN": -1.84, "PBEsol": -1.72, "RPBE": -1.67}, {"member": "the Al interstitial", "note": "In the perfect crystal its lowest form is Al on Ni and what that has displaced, which in r²SCAN is 0.22 eV under the lowest listed one with no antisite. For the Al interstitial, in the perfect crystal: its lowest form has an atom on another element's site, and might come apart.", "r²SCAN": -3.71, "PBEsol": -3.6, "RPBE": -3.31}, {"member": "the Ni interstitial", "r²SCAN": -2.61, "PBEsol": -2.59, "RPBE": -2.3}], "agreement": {"margin": 0.05, "all methods": {"on_each_member's_sign": {"agree": 8, "disagree": 0}, "on_each_pair's_order": {"agree": 26, "disagree": 1, "too_close_to_tell": 1}}, "PBEsol against r²SCAN": {"on_each_member's_sign": {"agree": 8, "disagree": 0}, "on_each_pair's_order": {"agree": 26, "disagree": 0, "too_close_to_tell": 2}, "mean_difference": 0.0487, "mean_absolute_difference_as_percent_of_the_mean_size": 3.6, "mean_absolute_difference_in_changes_between_members_as_percent_of_their_mean_size": 9.2}, "RPBE against r²SCAN": {"on_each_member's_sign": {"agree": 8, "disagree": 0}, "on_each_pair's_order": {"agree": 26, "disagree": 0, "too_close_to_tell": 2}, "mean_difference": 0.259, "mean_absolute_difference_as_percent_of_the_mean_size": 12.5, "mean_absolute_difference_in_changes_between_members_as_percent_of_their_mean_size": 15.6}}}]}